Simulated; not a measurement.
{"series": "O at the grain boundaries of Ag (fcc)", "what_changes": "the boundary", "about": "These values are gathered from the members' own records, and the series may have further members that aren't given here. A pair of members is compared in the methods that have both. The methods disagree on it if two put it in opposite orders, each by more than any stated margin, and it's otherwise too close to tell if one is within that margin. Signs are counted likewise. A percentage is null where the mean size is within the margin. Agreement between methods doesn't show that they're right.", "quantities": [{"quantity": "segregation energy, in eV: the guest's lowest form at the boundary less its lowest in the bulk, so negative where it's bound", "methods_and_checks": ["r²SCAN relaxations, from a learned potential's search, with the other methods as single points on those structures, scaled to their own lattices. They're at 0 K, with one guest in a small periodic cell. In our tests on 14 cases in metals, twice the area moved the lowest segregation energy by 0.04 eV on average (6% of the mean size, and at most 0.20 eV), and the change in the work of separation by 0.05 eV on average (5% of the mean size, and at most 0.39 eV). Harder searches on other potentials found a form over 0.05 eV lower, in the bulk or at the boundary, in none of 40 random cases, and on the faces in 1 of 40. This sort missed its lab check, of segregation energies in metals. Differences between guests' enthalpies in one metal were off by 0.43 eV, or 139% of their measured size. The median of three of our higher-energy boundaries stood for a polycrystal. Ours is the lowest site's energy at 0 K, while a measurement is made hot, and averages over many sites."], "members": [{"member": "Σ11 (113)[1-10] symmetric tilt boundary", "r²SCAN": -0.47, "PBEsol": -0.63, "RPBE": -0.4}, {"member": "Σ5 (210)[001] symmetric tilt boundary", "r²SCAN": -0.57, "PBEsol": -0.76, "RPBE": -0.47}], "agreement": {"margin": 0.05, "all methods": {"on_each_member's_sign": {"agree": 2, "disagree": 0}, "on_each_pair's_order": {"agree": 1, "disagree": 0}}, "PBEsol against r²SCAN": {"on_each_member's_sign": {"agree": 2, "disagree": 0}, "on_each_pair's_order": {"agree": 1, "disagree": 0}, "mean_difference": -0.175, "mean_absolute_difference_as_percent_of_the_mean_size": 33.7, "mean_absolute_difference_in_changes_between_members_as_percent_of_their_mean_size": 30.0}, "RPBE against r²SCAN": {"on_each_member's_sign": {"agree": 2, "disagree": 0}, "on_each_pair's_order": {"agree": 1, "disagree": 0}, "mean_difference": 0.085, "mean_absolute_difference_as_percent_of_the_mean_size": 16.3, "mean_absolute_difference_in_changes_between_members_as_percent_of_their_mean_size": 30.0}}}, {"quantity": "change in the ideal work of separation, in eV for each guest, when the boundary is parted into two free faces, with the guest in its lowest form on or just under either face", "methods_and_checks": ["r²SCAN relaxations, from a learned potential's search, with the other methods as single points on those structures, scaled to their own lattices. They're at 0 K, with one guest in a small periodic cell. In our tests on 14 cases in metals, twice the area moved the lowest segregation energy by 0.04 eV on average (6% of the mean size, and at most 0.20 eV), and the change in the work of separation by 0.05 eV on average (5% of the mean size, and at most 0.39 eV). Harder searches on other potentials found a form over 0.05 eV lower, in the bulk or at the boundary, in none of 40 random cases, and on the faces in 1 of 40. This sort passed its lab check, of the sign of a guest's effect on cohesion in metals. Most of those measurements are loose, and the size of the change is unchecked."], "members": [{"member": "Σ11 (113)[1-10] symmetric tilt boundary", "r²SCAN": -0.41, "PBEsol": -0.58, "RPBE": -0.44}, {"member": "Σ5 (210)[001] symmetric tilt boundary", "r²SCAN": -0.42, "PBEsol": -0.57, "RPBE": -0.47}], "agreement": {"margin": 0.05, "all methods": {"on_each_member's_sign": {"agree": 2, "disagree": 0}, "on_each_pair's_order": {"agree": 0, "disagree": 0, "too_close_to_tell": 1}}, "PBEsol against r²SCAN": {"on_each_member's_sign": {"agree": 2, "disagree": 0}, "on_each_pair's_order": {"agree": 0, "disagree": 0, "too_close_to_tell": 1}, "mean_difference": -0.16, "mean_absolute_difference_as_percent_of_the_mean_size": 38.6, "mean_absolute_difference_in_changes_between_members_as_percent_of_their_mean_size": null}, "RPBE against r²SCAN": {"on_each_member's_sign": {"agree": 2, "disagree": 0}, "on_each_pair's_order": {"agree": 0, "disagree": 0, "too_close_to_tell": 1}, "mean_difference": -0.04, "mean_absolute_difference_as_percent_of_the_mean_size": 9.6, "mean_absolute_difference_in_changes_between_members_as_percent_of_their_mean_size": null}}}]}